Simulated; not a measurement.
{"material": "P6₃/mmc Ru(10-10) on Pmn2₁ Cu₂MgSiSe₄(010)", "family": "metals on semiconductors and insulators", "design": {"substrate": "Cu2MgSiSe4", "film": "Ru", "fit": 1}, "method": "One abrupt interface between two stoichiometric slabs in vacuum, at 0 K, with the film strained to the substrate. Indices are on the axes of each space group's standard setting. Each crystal was relaxed beforehand in r²SCAN+rVV10 in VASP. The learned potential PET-MAD ranked its faces and endings, and with D3 chose the arrangement, and but for magnetic metals and some other magnets set the film's thinning and inner displacements and each slab's far face, which DFT holds as they are. r²SCAN+rVV10 in our DFT code (PAW, 480 eV, dipole correction) relaxed up to 6 Å on each side of the interface, and the same atoms of each slab alone, for up to three pairs of endings. The values are those of the pair with the highest work of separation less the cost of its two cuts, which is the potential's less what the bare slabs gain in DFT. Band edges are those of the unstrained bulk crystals in HSE06, plus any spin–orbit shift from r²SCAN in VASP, lined up by the atoms' potentials in each slab's middle, and followed to the interface along any field there.", "check_against_measurements": {"summary": "The barriers were compared with published measurements on 249 pairs, whatever face was measured and with a pair's two barriers related by its measured gap, and were 0.45 eV off for electrons and 0.53 for holes (root mean square), with the largest misses on wide gaps. Their differences between two substrates under one metal beat predicting none, though for electrons only narrowly without the gaps of over 5 eV, but those between two metals on one substrate didn't: they were 0.44 eV off against 0.38, though 70% of those measured at 0.2 eV or more had the right sign. The works were compared with those of 62 pairs, mostly from liquid drops on ceramics or glass and then raised by 28% (the median by which the solid metals' calculated surface energies exceed their liquids' measured surface tensions), and were 0.76 J/m² too high on average, most of all on nitrides, SiC and diamond, and their differences were worse than predicting none (1.04 against 0.54 J/m²). The dipole is unchecked. Where two metals' barriers were calculated to differ by 0.65 eV or more, the measured difference was typically a third of that, so a ranking of metals is the calculation's, and may not hold in real contacts. The 25 electron barriers that were calculated at 0.6 eV or less, with 1.5 eV or more for holes, were 0.5 eV too low on average. About a fifth of the library was added after this comparison: most of its magnets, ordered alloys and semimetals, every crystal of over 24 atoms, and those with Pr, Nd or a noble gas. Eleven electron barriers with those metals, seven of them Cr's, were then 0.77 eV off, or 0.43 without Cr on BN, which was 2.2 eV too low. Three more were stopped unfinished.", "properties": {"electron barrier": {"bar": "missed, with an error in a change of substrate of 0.63 eV, against a bar of 0.40 and 1.31 for predicting no change", "least_change_taken_as_resolved": "0.65 eV"}, "hole barrier": {"bar": "missed, with an error in a change of substrate of 0.80 eV, against a bar of 0.40 and 1.71 for predicting no change", "least_change_taken_as_resolved": "0.8 eV"}}, "failed": {"a barrier's change between two metals on one substrate": "an error of 0.44 eV, against a bar of 0.40 and 0.38 for predicting no change", "work of separation": "an error in a change of 1.04 J/m², against a bar of 0.45 and 0.54 for predicting no change"}}, "known_limit": "Against measurements of liquid metals on crystals with a gap, this method's works of separation did worse than predicting no change. They are those of ideal, clean faces, and can be many times the measured ones, above all on diamond, SiC and nitrides.", "warnings": ["Nothing tests how far the two crystals would react in time, or whether this interface could be grown. Other faces, endings or oxygen contents can give very different values."], "caution": "Some of these results are doubtful; see the notes after them.", "substrate": {"formula": "Cu2MgSiSe4", "space_group": "Pmn2_1", "lattice_lengths_A": [7.916, 6.763, 6.495], "face": "(010)", "cells_in_the_ending": 1, "outer_planes_before_relaxing": "Cu₂Se₂, MgSiSe at 1.1 Å, Se at 1.3 Å", "on_the_relaxed_bare_face": "each element's outermost atom lies at a depth of 0.0 Å for Se, 0.8 Å for Cu, 1.1 Å for Si and 1.3 Å for Mg", "hse06_gap_eV": 2.12, "r2scan_rvv10_gap_without_spin_orbit_coupling_eV": 1.35, "spin_orbit_coupling_included": true, "bare_ionisation_energy_eV": 5.67, "bare_electron_affinity_eV": 3.55}, "film": {"formula": "Ru", "space_group": "P6_3/mmc", "lattice_lengths_A": [2.699, 2.699, 4.267], "face": "(10-10)", "cells_in_the_ending": 1, "outer_planes_before_relaxing": "Ru, Ru at 0.8 Å, Ru at 2.3 Å", "note": "The lattice lengths are the unstrained crystal's, and the bare levels the strained film's.", "bare_work_function_eV": 4.9}, "fit": "9 cells of Ru(10-10) on 2 of Cu₂MgSiSe₄(010), with [1-210] along [100], in 102.8 Å² and 218 atoms; the film is strained by +1.5% and −2.2% in the plane and +0.5% along its normal", "values": {"electron_barrier_eV": 1.18, "hole_barrier_eV": 0.93, "work_of_separation_J_per_m2": 1.75, "shortest_distance_across_A": 2.46, "interface_dipole_eV": 0.17}, "standard_errors": {}, "definitions": {"electron_barrier_eV": "The substrate's conduction edge less the Fermi level.", "hole_barrier_eV": "The Fermi level less the substrate's valence edge.", "work_of_separation_J_per_m2": "The energy to part the interface into two relaxed slabs, with the film still strained.", "shortest_distance_across_A": "The shortest distance between an atom of the substrate and one of the film.", "interface_dipole_eV": "How far joining raises the film's levels against the substrate's, from where a common vacuum level puts them."}, "search": ["the learned potential PET-MAD, with D3's dispersion, relaxed 32 placings, and has a work of separation of 1.83 J/m² for this one", "Cu₂MgSiSe₄ ends, before relaxing and in one cell of its face, in Cu₂Se₂, MgSiSe at 1.1 Å, Se at 1.3 Å", "Ru ends, before relaxing and in one cell of its face, in Ru, Ru at 0.8 Å, Ru at 2.3 Å"], "other_endings": [], "bonding": "shortest distance across 2.46 Å (Ru–Se, the film's atom first); contacts within 1.17 times their covalent radii and 0.7 Å of both atoms' shortest: Ru–Se 8.8 per nm² at 2.46–2.75 Å, Ru–Cu 12.6 per nm² at 2.54–2.72 Å, Ru–Mg 3.9 per nm² at 2.78–3.06 Å", "structure": {"cell_A": [[0.0, 7.916, 0.0], [-12.99, 0.0, 0.0], [0.0, 0.0, 50.4]], "symbols": "Se Se Cu Cu Se Si Mg Se Se Mg Si Se Cu Cu Se Se Se Se Cu Cu Se Si Mg Se Se Mg Si Se Cu Cu Se Se Se Se Cu Cu Se Si Mg Se Se Mg Si Se Cu Cu Se Se Se Se Cu Cu Se Si Mg Se Se Mg Si Se Cu Cu Se Se Se Se Cu Cu Se Si Mg Se Se Mg Si Se Cu Cu Se Se Se Se Cu Cu Se Si Mg Se Se Mg Si Se Cu Cu Se Se Se Se Cu Cu Se Si Mg Se Se Mg Si Se Cu Cu Se Se Se Se Cu Cu Se Si Mg Se Se Mg Si Se Cu Cu Se Se Ru Ru Ru Ru Ru Ru Ru Ru Ru Ru Ru Ru Ru Ru Ru Ru Ru Ru Ru Ru Ru Ru Ru Ru Ru Ru Ru Ru Ru Ru Ru Ru Ru Ru Ru Ru Ru Ru Ru Ru Ru Ru Ru Ru Ru Ru Ru Ru Ru Ru Ru Ru Ru Ru Ru Ru Ru Ru Ru Ru Ru Ru Ru Ru Ru Ru Ru Ru Ru Ru Ru Ru Ru Ru Ru Ru Ru Ru Ru Ru Ru Ru Ru Ru Ru Ru Ru Ru Ru Ru", "substrate_atoms": 128, "positions_from_the_learned_potential_A": [[-5.74, 1.83, 6.85], [-5.74, 6.09, 6.85], [-3.58, 1.98, 7.67], [-3.58, 5.93, 7.68], [-2.29, 7.91, 7.82], [-6.47, 0.0, 8.01], [-6.34, 3.96, 8.19], [-2.48, 3.96, 8.3], [-5.78, 0.0, 10.22], [-3.19, 7.92, 10.25], [-3.2, 3.96, 10.47], [-5.49, 3.96, 10.6], [-0.0, 1.95, 11.42], [-0.0, 5.96, 11.42], [-2.39, 2.12, 11.56], [-2.39, 5.8, 11.56], [-5.64, 1.84, 13.69], [-5.64, 6.08, 13.69], [-3.25, 2.0, 13.83], [-3.25, 5.91, 13.83], [-2.24, 0.0, 14.68], [-6.44, 0.0, 14.81], [-6.42, 3.96, 14.96], [-2.5, 3.96, 15.02], [-5.75, 0.0, 16.99], [-3.17, 0.0, 17.05], [-3.19, 3.96, 17.2], [-5.48, 3.96, 17.33], [-0.0, 1.95, 18.18], [-0.0, 5.96, 18.18], [-2.39, 2.12, 18.32], [-2.39, 5.8, 18.32], [-5.64, 1.84, 20.45], [-5.64, 6.08, 20.45], [-3.25, 2.0, 20.59], [-3.25, 5.91, 20.59], [-2.24, 0.0, 21.44], [-6.44, 0.0, 21.57], [-6.42, 3.96, 21.72], [-2.5, 3.96, 21.78], [-5.75, 0.0, 23.76], [-3.17, 0.0, 23.81], [-3.19, 3.96, 23.96], [-5.48, 3.96, 24.09], [-0.0, 1.95, 24.94], [-0.0, 5.96, 24.94], [-2.39, 2.12, 25.08], [-2.39, 5.8, 25.08], [-5.69, 1.84, 27.24], [-5.65, 6.1, 27.23], [-3.31, 1.9, 27.31], [-3.26, 5.94, 27.35], [-2.26, 7.91, 28.3], [-6.51, 0.01, 28.37], [-6.63, 3.99, 28.35], [-2.35, 3.9, 28.25], [-5.65, 0.01, 30.53], [-3.16, 7.62, 30.72], [-3.13, 3.85, 30.34], [-5.36, 3.98, 30.61], [-0.01, 1.9, 31.83], [-0.22, 7.18, 31.95], [-2.33, 2.04, 31.56], [-1.95, 5.49, 31.45], [-12.24, 1.83, 6.85], [-12.24, 6.09, 6.85], [-10.07, 1.98, 7.67], [-10.07, 5.93, 7.68], [-8.79, 7.91, 7.82], [-12.96, 0.0, 8.01], [-12.84, 3.96, 8.19], [-8.97, 3.96, 8.3], [-12.28, 0.0, 10.22], [-9.69, 7.92, 10.25], [-9.69, 3.96, 10.47], [-11.98, 3.96, 10.6], [-6.5, 1.95, 11.42], [-6.5, 5.96, 11.42], [-8.88, 2.12, 11.56], [-8.88, 5.8, 11.56], [-12.13, 1.84, 13.69], [-12.13, 6.08, 13.69], [-9.75, 2.0, 13.83], [-9.75, 5.91, 13.83], [-8.73, 0.0, 14.68], [-12.93, 0.0, 14.81], [-12.91, 3.96, 14.96], [-9.0, 3.96, 15.02], [-12.25, 0.0, 16.99], [-9.66, 0.0, 17.05], [-9.69, 3.96, 17.2], [-11.98, 3.96, 17.33], [-6.5, 1.95, 18.18], [-6.5, 5.96, 18.18], [-8.88, 2.12, 18.32], [-8.88, 5.8, 18.32], [-12.13, 1.84, 20.45], [-12.13, 6.08, 20.45], [-9.75, 2.0, 20.59], [-9.75, 5.91, 20.59], [-8.73, 0.0, 21.44], [-12.93, 0.0, 21.57], [-12.91, 3.96, 21.72], [-9.0, 3.96, 21.78], [-12.25, 0.0, 23.76], [-9.66, 0.0, 23.81], [-9.69, 3.96, 23.96], [-11.98, 3.96, 24.09], [-6.5, 1.95, 24.94], [-6.5, 5.96, 24.94], [-8.88, 2.12, 25.08], [-8.88, 5.8, 25.08], [-12.17, 1.9, 27.17], [-12.12, 6.06, 27.26], [-9.77, 1.76, 27.3], [-9.69, 6.02, 27.38], [-8.77, 7.91, 28.51], [-12.96, 0.04, 28.22], [-12.76, 3.97, 28.73], [-9.22, 3.85, 28.47], [-11.98, 0.39, 30.28], [-9.95, 7.47, 31.67], [-9.51, 3.98, 30.74], [-11.73, 4.32, 31.33], [-5.78, 1.97, 31.92], [-5.33, 5.93, 32.11], [-8.74, 2.04, 31.89], [-8.15, 5.72, 31.24], [-9.59, 7.12, 43.55], [-11.75, 5.8, 42.88], [-9.58, 5.8, 41.36], [-11.75, 4.48, 40.58], [-9.59, 7.12, 39.0], [-11.76, 5.81, 38.23], [-9.59, 5.8, 36.66], [-11.76, 4.49, 35.88], [-9.58, 7.12, 34.39], [-11.72, 5.8, 33.6], [-5.26, 7.12, 43.55], [-7.42, 5.8, 42.88], [-5.25, 5.8, 41.36], [-7.42, 4.48, 40.58], [-5.26, 7.12, 39.0], [-7.42, 5.81, 38.23], [-5.25, 5.81, 36.65], [-7.42, 4.49, 35.89], [-5.26, 7.12, 34.37], [-7.47, 5.8, 33.62], [-0.93, 7.12, 43.55], [-3.09, 5.8, 42.88], [-0.92, 5.8, 41.36], [-3.09, 4.48, 40.58], [-0.93, 7.12, 39.0], [-3.09, 5.81, 38.24], [-0.94, 5.81, 36.65], [-3.1, 4.5, 35.88], [-0.94, 7.12, 34.37], [-3.13, 5.81, 33.58], [-9.59, 1.85, 43.55], [-11.75, 0.53, 42.88], [-9.58, 0.53, 41.36], [-11.75, 7.12, 40.58], [-9.59, 1.85, 39.0], [-11.75, 0.53, 38.24], [-9.6, 0.53, 36.65], [-11.76, 7.11, 35.86], [-9.6, 1.85, 34.29], [-11.76, 0.52, 33.64], [-5.26, 1.85, 43.55], [-7.42, 0.53, 42.88], [-5.25, 0.53, 41.36], [-7.42, 7.12, 40.58], [-5.26, 1.85, 39.0], [-7.43, 0.53, 38.23], [-5.26, 0.53, 36.68], [-7.42, 7.12, 35.88], [-5.25, 1.84, 34.4], [-7.36, 0.5, 33.6], [-0.93, 1.85, 43.55], [-3.09, 0.53, 42.88], [-0.92, 0.53, 41.36], [-3.09, 7.12, 40.58], [-0.93, 1.85, 39.0], [-3.09, 0.53, 38.22], [-0.92, 0.53, 36.65], [-3.09, 7.13, 35.86], [-0.93, 1.85, 34.36], [-3.12, 0.53, 33.59], [-9.59, 4.48, 43.55], [-11.75, 3.16, 42.88], [-9.58, 3.16, 41.36], [-11.75, 1.85, 40.58], [-9.59, 4.49, 39.0], [-11.75, 3.17, 38.21], [-9.59, 3.16, 36.64], [-11.74, 1.85, 35.86], [-9.59, 4.5, 34.38], [-11.77, 3.18, 33.63], [-5.26, 4.48, 43.55], [-7.42, 3.16, 42.88], [-5.25, 3.16, 41.36], [-7.42, 1.85, 40.58], [-5.26, 4.49, 39.0], [-7.43, 3.16, 38.22], [-5.26, 3.17, 36.67], [-7.43, 1.84, 35.84], [-5.26, 4.5, 34.37], [-7.36, 3.17, 33.63], [-0.93, 4.48, 43.55], [-3.09, 3.16, 42.88], [-0.92, 3.16, 41.36], [-3.09, 1.85, 40.58], [-0.93, 4.49, 39.0], [-3.09, 3.17, 38.21], [-0.93, 3.17, 36.63], [-3.09, 1.85, 35.88], [-0.94, 4.48, 34.36], [-3.16, 3.16, 33.64]], "relaxed_positions_A": [[-5.74, 1.83, 6.85], [-5.74, 6.09, 6.85], [-3.58, 1.98, 7.67], [-3.58, 5.93, 7.68], [-2.29, 7.91, 7.82], [-6.47, 0.0, 8.01], [-6.34, 3.96, 8.19], [-2.48, 3.96, 8.3], [-5.78, 0.0, 10.22], [-3.19, 7.92, 10.25], [-3.2, 3.96, 10.47], [-5.49, 3.96, 10.6], [-0.0, 1.95, 11.42], [-0.0, 5.96, 11.42], [-2.39, 2.12, 11.56], [-2.39, 5.8, 11.56], [-5.64, 1.84, 13.69], [-5.64, 6.08, 13.69], [-3.25, 2.0, 13.83], [-3.25, 5.91, 13.83], [-2.24, 0.0, 14.68], [-6.44, 0.0, 14.81], [-6.42, 3.96, 14.96], [-2.5, 3.96, 15.02], [-5.75, 0.0, 16.99], [-3.17, 0.0, 17.05], [-3.19, 3.96, 17.2], [-5.48, 3.96, 17.33], [-0.0, 1.95, 18.18], [-0.0, 5.96, 18.18], [-2.39, 2.12, 18.32], [-2.39, 5.8, 18.32], [-5.64, 1.84, 20.45], [-5.64, 6.08, 20.45], [-3.25, 2.0, 20.59], [-3.25, 5.91, 20.59], [-2.24, 0.0, 21.44], [-6.44, 0.0, 21.57], [-6.42, 3.96, 21.72], [-2.5, 3.96, 21.78], [-5.75, 0.0, 23.76], [-3.17, 0.0, 23.81], [-3.19, 3.96, 23.96], [-5.48, 3.96, 24.09], [-0.0, 1.95, 24.94], [-0.0, 5.96, 24.94], [-2.39, 2.12, 25.08], [-2.39, 5.8, 25.08], [-5.69, 1.84, 27.23], [-5.65, 6.08, 27.22], [-3.31, 1.89, 27.31], [-3.26, 5.91, 27.34], [-2.28, 7.88, 28.29], [-6.51, -0.01, 28.35], [-6.64, 3.98, 28.37], [-2.34, 3.88, 28.27], [-5.68, -0.02, 30.53], [-3.18, 7.55, 30.73], [-3.13, 3.83, 30.37], [-5.37, 3.96, 30.63], [0.02, 1.9, 31.84], [-0.17, 7.2, 31.95], [-2.32, 1.98, 31.58], [-1.9, 5.45, 31.53], [-12.24, 1.83, 6.85], [-12.24, 6.09, 6.85], [-10.07, 1.98, 7.67], [-10.07, 5.93, 7.68], [-8.79, 7.91, 7.82], [-12.96, 0.0, 8.01], [-12.84, 3.96, 8.19], [-8.97, 3.96, 8.3], [-12.28, 0.0, 10.22], [-9.69, 7.92, 10.25], [-9.69, 3.96, 10.47], [-11.98, 3.96, 10.6], [-6.5, 1.95, 11.42], [-6.5, 5.96, 11.42], [-8.88, 2.12, 11.56], [-8.88, 5.8, 11.56], [-12.13, 1.84, 13.69], [-12.13, 6.08, 13.69], [-9.75, 2.0, 13.83], [-9.75, 5.91, 13.83], [-8.73, 0.0, 14.68], [-12.93, 0.0, 14.81], [-12.91, 3.96, 14.96], [-9.0, 3.96, 15.02], [-12.25, 0.0, 16.99], [-9.66, 0.0, 17.05], [-9.69, 3.96, 17.2], [-11.98, 3.96, 17.33], [-6.5, 1.95, 18.18], [-6.5, 5.96, 18.18], [-8.88, 2.12, 18.32], [-8.88, 5.8, 18.32], [-12.13, 1.84, 20.45], [-12.13, 6.08, 20.45], [-9.75, 2.0, 20.59], [-9.75, 5.91, 20.59], [-8.73, 0.0, 21.44], [-12.93, 0.0, 21.57], [-12.91, 3.96, 21.72], [-9.0, 3.96, 21.78], [-12.25, 0.0, 23.76], [-9.66, 0.0, 23.81], [-9.69, 3.96, 23.96], [-11.98, 3.96, 24.09], [-6.5, 1.95, 24.94], [-6.5, 5.96, 24.94], [-8.88, 2.12, 25.08], [-8.88, 5.8, 25.08], [-12.16, 1.88, 27.15], [-12.12, 6.04, 27.24], [-9.76, 1.76, 27.3], [-9.69, 6.0, 27.37], [-8.78, 7.89, 28.49], [-12.97, 0.02, 28.2], [-12.74, 3.94, 28.72], [-9.23, 3.84, 28.48], [-12.0, 0.39, 30.24], [-10.0, 7.4, 31.69], [-9.53, 3.96, 30.76], [-11.74, 4.33, 31.33], [-5.78, 1.94, 31.94], [-5.31, 5.91, 32.14], [-8.83, 2.0, 31.96], [-8.14, 5.69, 31.26], [-9.59, 7.15, 43.58], [-11.75, 5.83, 42.92], [-9.58, 5.83, 41.39], [-11.75, 4.51, 40.62], [-9.59, 7.15, 39.04], [-11.76, 5.83, 38.26], [-9.58, 5.81, 36.7], [-11.76, 4.5, 35.91], [-9.58, 7.13, 34.42], [-11.74, 5.82, 33.64], [-5.26, 7.15, 43.58], [-7.42, 5.83, 42.92], [-5.25, 5.83, 41.39], [-7.42, 4.51, 40.62], [-5.26, 7.15, 39.04], [-7.43, 5.83, 38.26], [-5.26, 5.83, 36.69], [-7.43, 4.5, 35.92], [-5.26, 7.15, 34.4], [-7.43, 5.81, 33.63], [-0.93, 7.15, 43.58], [-3.09, 5.83, 42.92], [-0.92, 5.83, 41.39], [-3.09, 4.51, 40.62], [-0.93, 7.15, 39.04], [-3.09, 5.83, 38.27], [-0.94, 5.83, 36.7], [-3.09, 4.53, 35.9], [-0.92, 7.15, 34.39], [-3.14, 5.85, 33.61], [-9.59, 1.87, 43.58], [-11.75, 0.55, 42.92], [-9.58, 0.55, 41.39], [-11.75, 7.15, 40.62], [-9.59, 1.87, 39.04], [-11.75, 0.55, 38.27], [-9.59, 0.54, 36.69], [-11.75, 7.14, 35.89], [-9.58, 1.88, 34.35], [-11.73, 0.53, 33.68], [-5.26, 1.87, 43.58], [-7.42, 0.55, 42.92], [-5.25, 0.55, 41.39], [-7.42, 7.15, 40.62], [-5.26, 1.87, 39.04], [-7.43, 0.55, 38.25], [-5.26, 0.56, 36.71], [-7.42, 7.15, 35.9], [-5.25, 1.87, 34.43], [-7.37, 0.53, 33.63], [-0.93, 1.87, 43.58], [-3.09, 0.55, 42.92], [-0.92, 0.55, 41.39], [-3.09, 7.15, 40.62], [-0.93, 1.87, 39.04], [-3.08, 0.55, 38.25], [-0.93, 0.56, 36.69], [-3.08, 7.16, 35.89], [-0.92, 1.88, 34.38], [-3.15, 0.57, 33.62], [-9.59, 4.51, 43.58], [-11.75, 3.19, 42.92], [-9.58, 3.19, 41.39], [-11.75, 1.87, 40.62], [-9.59, 4.51, 39.04], [-11.75, 3.19, 38.25], [-9.59, 3.19, 36.69], [-11.75, 1.87, 35.9], [-9.59, 4.53, 34.42], [-11.74, 3.2, 33.65], [-5.26, 4.51, 43.58], [-7.42, 3.19, 42.92], [-5.25, 3.19, 41.39], [-7.42, 1.87, 40.62], [-5.26, 4.51, 39.04], [-7.43, 3.19, 38.25], [-5.25, 3.19, 36.71], [-7.43, 1.87, 35.87], [-5.27, 4.52, 34.4], [-7.35, 3.17, 33.63], [-0.93, 4.51, 43.58], [-3.09, 3.19, 42.92], [-0.92, 3.19, 41.39], [-3.09, 1.87, 40.62], [-0.93, 4.51, 39.04], [-3.09, 3.19, 38.25], [-0.93, 3.2, 36.67], [-3.09, 1.88, 35.9], [-0.94, 4.5, 34.39], [-3.16, 3.19, 33.66]], "largest_force_eV_per_A": 0.037}, "notes_on_the_results": {"warnings": ["The joined cell has rearranged, moving an atom of Cu in Cu₂MgSiSe₄ by 1.3 Å, and another search could end elsewhere."]}, "run_times": ["structure search with the learned potential PET-MAD and D3 (218 atoms): 644 s on 16 vCPUs (AMD EPYC).", "r²SCAN+rVV10 potentials and edges of a bulk crystal in our DFT code (16 atoms): 14 s on 16 vCPUs (AMD EPYC).", "HSE06 band edges of a bulk crystal in our DFT code (16 atoms): 12 s on 16 vCPUs (Intel Xeon).", "r²SCAN+rVV10 relaxation of a slab in our DFT code, 3 runs (90 to 218 atoms): 168 to 1,245 s each on 16 vCPUs (AMD EPYC, Intel Xeon).", "r²SCAN+rVV10 single point of a slab in our DFT code (218 atoms): 1,496 s on 60 vCPUs (Intel Xeon).", "r²SCAN+rVV10 single point of a slab in our DFT code, 2 runs (90 to 128 atoms): 149 to 375 s each on 16 vCPUs (AMD EPYC, Intel Xeon)."]}